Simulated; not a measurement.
{"property": "how strain changes a point defect's energies", "host": "β-Si3N4", "formula": "Si3N4", "defect": "Hf on a site of Si paired with Hf on a site of Si", "symbol": "Hf_Si–Hf_Si", "method": "Plane-wave PAW DFT, in a supercell of 168 sites with one k-point away from Γ, Gaussian smearing of 0.01 eV and no symmetry, at 0 K and without vibrations, dispersion or spin–orbit coupling. Each charge starts from its own lowest site, structure and spin, which a search of many sites, rebonded shapes and random moves had found in r²SCAN and HSE06, without strain and with an older build. HSE06 relaxed the atoms to 0.005 eV/Å without strain, and to 0.01 at each strain of the series. DD-r²SCAN and r²SCAN each moved the atoms again, without strain. Each method has its own lattice and elastic constants, and its cutoff's middle is 510 eV in HSE06, 570 eV in DD-r²SCAN and 570 eV in r²SCAN. DD-r²SCAN is a dielectric-dependent global hybrid on r²SCAN, whose 24.8% of exact exchange is the inverse of r²SCAN's optical permittivity. Each relaxed cell was searched for lower electronic states, with an open shell's net spin held. A strained one starts from the unstrained structure and magnetic order, so another form may come lower under strain. Dipoles come from the stress less the perfect supercell's, averaged over the defect's own symmetry. Charged formation energies have Kumagai and Oba's correction, with r²SCAN's static permittivity and its slope in the strain. Their dipoles take the band edge's own slope, in place of the program's estimated offset.", "known_error": "Against measurements, and as a share of their mean size, HSE06 missed the volumes of 12 dopants in Si, Ge, GaAs and diamond by 20% on average, the pressure shifts of 16 levels in Si, Ge, GaAs and InP by 19%, and the traceless dipoles of 6 defects in Si and diamond by 26%, with every clear sign right. Most of those levels' shifts are largely the band's own. No other host was checked, and so no oxide or nitride.", "definitions": "Strain and stress are positive in tension. The conventional cell's a lies along x and its b in the plane of x and y, and tensors are listed as xx, yy, zz, yz, xz and xy. The elastic dipole is minus the formation energy's slope in the strain, with the atoms' chemical potentials fixed. The relaxation volume is that energy's slope in the pressure, where 1 Å³ is 6.24 meV/GPa. It's the crystal's change of volume at a fixed number of sites. An atom's listed neighbours are only its nearest, and may leave out bonds that are over about a tenth longer. A charged defect's values depend on where its electrons go, and have the Fermi level tied to the valence band's top unless they name the conduction band. Where a strain splits either edge, dipoles and slopes take its mean, while the series takes the highest valence state and the lowest conduction one. Under biaxial strain the crystal is a film on the named plane with a free face, and under uniaxial stress a bar along the named direction with free sides, both by linear elasticity. Slopes are for the printed orientation under each equivalent plane or direction. The series takes at each sign the one that lowers the energy most, as if the defect could turn. Each charge is oriented and turned by itself, so the difference of two charges' printed slopes needn't be a level's. The values hold only for the printed form and its copies under the host's symmetry. Any form on an unlike site or along an unlike bond wasn't strained, though it can lie close in energy and have slopes of the other sign.", "notes": ["By the search it can also take the charge -3, at which it wasn't strained.", "All the methods share a supercell and k-point that needn't have the host's symmetry. Where an unpaired electron has nearly equal orbitals to choose from, that can pick one or turn the dipole.", "At a volume change of +1.5% in HSE06, the charge -2 may have changed its form, as an atom moved 0.34 Å.", "At a biaxial strain of +1% in HSE06, the charge -2 may have changed its form, as an atom moved 0.36 Å.", "At a biaxial strain of +2% in HSE06, the charge -2 may have changed its form, as an atom moved 0.41 Å."], "host_crystal": {"space_group": "P6_3/m", "a_b_c_Å": {"HSE06": [7.598, 7.598, 2.903], "DD-r²SCAN": [7.566, 7.566, 2.892], "r²SCAN": [7.605, 7.605, 2.906]}, "volume_per_atom_Å3": {"HSE06": 10.36, "DD-r²SCAN": 10.24, "r²SCAN": 10.4}, "bulk_modulus_GPa": {"HSE06": 257, "DD-r²SCAN": 269, "r²SCAN": 254}, "elastic_constants_in_HSE06_GPa": {"C11": 439, "C12": 199, "C13": 116, "C33": 571, "C44": 109, "C66": 120}, "band_gap_eV": {"HSE06": 5.78, "DD-r²SCAN": 7.01, "r²SCAN": 4.99}, "gap_under_pressure_meV_per_GPa": {"HSE06": 13.8, "DD-r²SCAN": 14.1, "r²SCAN": 14.4}, "dipole_to_add_per_unit_charge_for_the_conduction_band_in_HSE06_eV": [-4.3, -4.3, 21.1, 0.0, 0.0, 0.0]}, "states": [{"charge": 0, "net_spin_μB": 0, "structure_in_HSE06": {"point_group_within_0.1_Å": "1", "in_words": "One Hf has 4 N at 1.98 to 2.00 Å, and lies 0.16 Å from a site of Si, which in the perfect crystal has 4 neighbours at a mean 1.73 Å. One Hf has 4 N at 1.97 to 2.01 Å and 1 N at 2.64 Å, and lies 0.33 Å from a site of Si, which in the perfect crystal has 4 neighbours at a mean 1.73 Å. The host's other largest moves are N by 0.40 Å, N by 0.35 Å and N by 0.32 Å.", "nearest_atoms_Å": ["Hf 1.15 0.88 0.76", "Hf -1.15 -0.88 -0.76", "N -0.41 -0.32 0.98", "N 2.52 -0.55 0.68", "N 0.95 1.81 2.50", "N -1.56 -2.82 -0.73", "N -2.98 -0.11 -0.75", "N -0.33 -0.31 -2.49", "N 0.86 1.73 -1.03", "N 3.55 1.97 0.70"]}, "Bader_charges_and_volumes_in_HSE06": "Hf +2.44 e and 11.2 Å³; Hf +2.43 e and 10.9 Å³; the perfect host's N -2.39 e and 15.7 Å³; the perfect host's Si +3.19 e and 3.2 Å³", "elastic_dipole_eV": {"HSE06": [28.1, 36.2, 50.0, -0.9, -1.2, -1.5], "DD-r²SCAN": [29.2, 37.6, 52.2, -0.9, -1.3, -1.5], "r²SCAN": [27.9, 35.7, 49.6, -0.9, -1.2, -1.5]}, "relaxation_volume_Å3": {"HSE06": 23.5, "DD-r²SCAN": 23.4, "r²SCAN": 23.5}, "slopes_of_the_formation_energy": {"meV_per_%_of_biaxial_strain": {"(0 0 1)": {"HSE06": -439, "DD-r²SCAN": -458, "r²SCAN": -439}}, "meV_per_%_of_strain_under_uniaxial_stress": {"[1 0 0]": {"HSE06": -69, "DD-r²SCAN": -72, "r²SCAN": -71}, "[1 1 0]": {"HSE06": -137, "DD-r²SCAN": -144, "r²SCAN": -137}, "[0 1 0]": {"HSE06": -173, "DD-r²SCAN": -180, "r²SCAN": -173}}}}, {"charge": -1, "net_spin_μB": 1, "structure_in_HSE06": {"point_group_within_0.04_Å": "1", "in_words": "One Hf has 4 N at 1.97 to 2.05 Å, and lies 0.26 Å from a site of Si, which in the perfect crystal has 4 neighbours at a mean 1.73 Å. One Hf has 4 N at 1.98 to 2.06 Å, and lies 0.28 Å from a site of Si, which in the perfect crystal has 4 neighbours at a mean 1.73 Å. The host's other largest moves are N by 0.42 Å, N by 0.40 Å, N by 0.37 Å and N by 0.34 Å. The largest moments, in μB, are 0.33 on Hf and 0.26 on Hf.", "nearest_atoms_Å": ["Hf 1.06 0.84 -0.69", "Hf -1.06 -0.84 0.69", "N -0.50 -0.28 -1.12", "N 2.50 -0.53 -0.77", "N -1.57 -2.80 0.68", "N 0.89 1.86 1.04", "N -0.38 -0.27 2.51", "N 0.88 1.80 -2.49", "N -2.97 -0.08 0.69"]}, "Bader_charges_and_volumes_in_HSE06": "Hf +2.26 e and 11.6 Å³; Hf +2.21 e and 12.0 Å³", "elastic_dipole_eV": {"HSE06": [28.7, 39.7, 54.2, 2.0, 2.4, 0.2], "DD-r²SCAN": [30.0, 41.3, 56.5, 2.2, 2.5, 0.2], "r²SCAN": [28.5, 39.3, 53.7, 2.0, 2.3, 0.1]}, "relaxation_volume_Å3": {"HSE06": 25.2, "DD-r²SCAN": 25.1, "r²SCAN": 25.3}, "relaxation_volume_with_the_Fermi_level_at_the_conduction_band_Å3": {"HSE06": 23.0, "DD-r²SCAN": 22.8, "r²SCAN": 22.9}, "slopes_of_the_formation_energy": {"meV_per_%_of_biaxial_strain": {"(0 0 1)": {"HSE06": -463, "DD-r²SCAN": -485, "r²SCAN": -465}}, "meV_per_%_of_strain_under_uniaxial_stress": {"[1 0 0]": {"HSE06": -56, "DD-r²SCAN": -59, "r²SCAN": -58}, "[1 1 0]": {"HSE06": -174, "DD-r²SCAN": -182, "r²SCAN": -173}, "[0 1 0]": {"HSE06": -171, "DD-r²SCAN": -177, "r²SCAN": -172}}}}, {"charge": -2, "net_spin_μB": 0, "structure_in_HSE06": {"point_group_within_0.1_Å": "1", "in_words": "One Hf has 4 N at 1.99 to 2.09 Å and 1 Si at 2.70 Å, and lies 0.32 Å from a site of Si, which in the perfect crystal has 4 neighbours at a mean 1.73 Å. One Hf has 4 N at 1.99 to 2.06 Å and 1 Si at 2.76 Å, and lies 0.29 Å from a site of Si, which in the perfect crystal has 4 neighbours at a mean 1.73 Å. One N lies between the sites, with 2 Si at 1.69 to 1.84 Å and 1 Hf at 2.09 Å. A site of N, which in the perfect crystal has 3 neighbours at a mean 1.73 Å, is empty, with 1 Hf at 1.52 Å, 1 Si at 1.66 Å and 1 Si at 1.94 Å from its middle. The host's other largest moves are N by 0.49 Å, N by 0.35 Å and N by 0.30 Å.", "nearest_atoms_Å": ["Hf 0.48 -0.08 -1.08", "N 0.94 1.11 0.57", "Hf -1.67 -1.70 0.28", "Si 0.28 -0.25 1.61", "Si 0.18 2.60 0.30", "N 1.88 -1.48 -1.26", "N -1.04 -1.28 -1.56", "N -0.92 -1.38 2.12", "N -3.58 -1.02 0.24", "N -2.16 -3.70 0.23", "N 0.27 0.82 -2.93"]}, "Bader_charges_and_volumes_in_HSE06": "Hf +2.24 e and 11.5 Å³; Hf +2.27 e and 11.6 Å³; N -2.28 e and 12.9 Å³", "elastic_dipole_eV": {"HSE06": [26.7, 39.8, 50.3, -0.7, 1.4, 1.1], "DD-r²SCAN": [28.0, 41.6, 52.9, -0.6, 1.6, 1.4], "r²SCAN": [26.8, 40.0, 50.2, -0.7, 1.3, 1.1]}, "relaxation_volume_Å3": {"HSE06": 24.0, "DD-r²SCAN": 24.1, "r²SCAN": 24.4}, "relaxation_volume_with_the_Fermi_level_at_the_conduction_band_Å3": {"HSE06": 19.6, "DD-r²SCAN": 19.6, "r²SCAN": 19.7}, "slopes_of_the_formation_energy": {"meV_per_%_of_biaxial_strain": {"(0 0 1)": {"HSE06": -460, "DD-r²SCAN": -483, "r²SCAN": -468}}, "meV_per_%_of_strain_under_uniaxial_stress": {"[1 0 0]": {"HSE06": -39, "DD-r²SCAN": -43, "r²SCAN": -42}, "[1 1 0]": {"HSE06": -192, "DD-r²SCAN": -204, "r²SCAN": -196}, "[0 1 0]": {"HSE06": -166, "DD-r²SCAN": -170, "r²SCAN": -168}}}}], "levels": [{"transition": "(0/-1)", "above_the_valence_band_eV": {"HSE06": 4.14, "DD-r²SCAN": 4.71, "r²SCAN": 3.51}, "growth_of_its_distance_from_the_valence_band_meV_per_GPa": {"HSE06": 11, "DD-r²SCAN": 11, "r²SCAN": 11}, "growth_of_its_distance_from_the_conduction_band_meV_per_GPa": {"HSE06": 3, "DD-r²SCAN": 3, "r²SCAN": 4}}, {"transition": "(-1/-2)", "above_the_valence_band_eV": {"HSE06": 4.79, "DD-r²SCAN": 5.51, "r²SCAN": 4.23}, "growth_of_its_distance_from_the_valence_band_meV_per_GPa": {"HSE06": -7, "DD-r²SCAN": -6, "r²SCAN": -6}, "growth_of_its_distance_from_the_conduction_band_meV_per_GPa": {"HSE06": 21, "DD-r²SCAN": 20, "r²SCAN": 20}}], "agreement_of_the_methods": "Each of the defect's volumes and slopes has 3 methods. Of the 20 that aren't close to zero, they agree on every sign, and their range is a median 4% of the largest size. They agree on the order of the charges' volumes.", "series_in_HSE06": {"hydrostatic_pressure": {"volume_change_%": [-1.5, 0.0, 1.5], "pressure_GPa": [3.96, 0.0, -3.74], "band_gap_eV": [5.837, 5.784, 5.731], "charge_0": {"change_in_formation_energy_meV": [569, 0, -561], "mean_distance_from_Hf_to_its_4_nearest_N_Å": [1.981, 1.987, 1.993]}, "charge_-1": {"change_in_formation_energy_meV": [611, 0, -603], "mean_distance_from_Hf_to_its_4_nearest_N_Å": [2.006, 2.012, 2.019]}, "charge_-2": {"change_in_formation_energy_meV": [579, 0, -580], "mean_distance_from_Hf_to_its_4_nearest_N_Å": [2.023, 2.03, 2.037]}, "(0/-1)_above_the_valence_band_eV": [4.18, 4.138, 4.095], "(-1/-2)_above_the_valence_band_eV": [4.756, 4.788, 4.812]}, "biaxial_strain_on_(0 0 1)": {"strain_%": [-2.0, -1.0, 0.0, 1.0, 2.0], "stress_GPa": [-12.24, -6.02, 0.0, 5.8, 11.34], "volume_change_per_unit_strain": 1.59, "band_gap_eV": [5.433, 5.61, 5.784, 5.918, 5.763], "rise_of_the_valence_top_beyond_its_mean_slope_meV": [2, 1, 0, 1, 4], "charge_0": {"change_in_formation_energy_meV": [800, 420, 0, -456, -942], "mean_distance_from_Hf_to_its_4_nearest_N_Å": [1.978, 1.982, 1.987, 1.992, 1.998]}, "charge_-1": {"change_in_formation_energy_meV": [890, 456, 0, -475, -969], "mean_distance_from_Hf_to_its_4_nearest_N_Å": [2.002, 2.007, 2.012, 2.018, 2.024]}, "charge_-2": {"change_in_formation_energy_meV": [867, 448, 0, -482, -1042], "mean_distance_from_Hf_to_its_4_nearest_N_Å": [2.018, 2.024, 2.03, 2.035, 2.042]}, "(0/-1)_above_the_valence_band_eV": [4.227, 4.173, 4.138, 4.118, 4.111], "(-1/-2)_above_the_valence_band_eV": [4.765, 4.781, 4.788, 4.782, 4.715]}, "uniaxial_stress_along_[1 0 0]_unless_another_is_named": {"strain_%": [-1.0, 0.0, 1.0], "stress_GPa": [-3.38, 0.0, 3.43], "volume_change_per_unit_strain": 0.46, "band_gap_eV": [5.732, 5.784, 5.831], "charge_0": {"direction": ["[1 0 0]", null, "[0 1 0]"], "change_in_formation_energy_meV": [60, 0, -182], "mean_distance_from_Hf_to_its_4_nearest_N_Å": [1.986, 1.987, 1.99]}, "charge_-1": {"direction": ["[1 0 0]", null, "[1 1 0]"], "change_in_formation_energy_meV": [48, 0, -183], "mean_distance_from_Hf_to_its_4_nearest_N_Å": [2.012, 2.012, 2.014]}, "charge_-2": {"direction": ["[1 0 0]", null, "[1 1 0]"], "change_in_formation_energy_meV": [32, 0, -189], "mean_distance_from_Hf_to_its_4_nearest_N_Å": [2.03, 2.03, 2.032]}, "(0/-1)_above_the_valence_band_eV": [4.126, 4.138, 4.136], "(-1/-2)_above_the_valence_band_eV": [4.772, 4.788, 4.782]}}, "run_times": ["HSE06 relaxation and search for lower states of the perfect supercell, in the DFT code (168 atoms): 25 s on one H200.", "HSE06 relaxation and search for lower states, in the DFT code, 3 runs (168 atoms): 32 to 47 s each on one H100.", "HSE06 relaxations and searches for lower states under strain of the perfect supercell, in the DFT code, 4 runs (168 atoms): 36 to 72 s each on one H200.", "HSE06 relaxations and searches for lower states under strain, in the DFT code, 3 runs (168 atoms): 163 to 245 s each on one H100.", "HSE06 relaxations and searches for lower states under strain of the perfect supercell, in the DFT code (168 atoms): 38 s on one H100.", "DD-r²SCAN relaxation and search for lower states of the perfect supercell, in the DFT code (168 atoms): 33 s on one H100.", "DD-r²SCAN relaxation and search for lower states, in the DFT code, 3 runs (168 atoms): 37 to 51 s each on one H100.", "r²SCAN relaxation and search for lower states of the perfect supercell, in the DFT code (168 atoms): 95 s on 8 vCPUs (AMD EPYC).", "r²SCAN relaxation and search for lower states, in the DFT code, 3 runs (168 atoms): 152 to 395 s each on 8 vCPUs (AMD EPYC 9755)."]}